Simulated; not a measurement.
{"series": "Wet etching of Si(GeH₃)(OH)₂–GeH₃ by H₂O₂, as an oxidant", "what_changes": "the number of explicit waters", "about": "These values are gathered from the members' own records, and the series may have further members that aren't given here. A pair of members is compared in the methods that have both. The methods disagree on it if two put it in opposite orders, each by more than any stated margin, and it's otherwise too close to tell if one is within that margin. Signs are counted likewise. A percentage is null where the mean size is within the margin. Agreement between methods doesn't show that they're right.", "quantities": [{"quantity": "the free-energy barrier at 25 °C, in kJ/mol, as the largest rise from the separate reactants, their complex or an intermediate", "methods_and_checks": ["Each cluster is a free molecule, whose name gives the bond that breaks after a dash, or as atoms 1 and 2 of its SMILES, and one step's rate isn't a film's etch rate. The functionals' values are def2-TZVPD single points by PySCF 2.15.1, in SMD water unless another continuum is named, on B3LYP-D4's structures, which a learned potential proposed, and with B3LYP-D4's vibrations. Any CCSD(T) is Psi4 1.11's DLPNO, with MP2's correction to the basis limit and ωB97M-V's solvation. The separate reactants are the cluster alone, and the etchant with its waters, each at 1 mol/L but for water, which is pure. Every method's barrier is along the path whose top is the lowest found by ωB97M-V, though it may start from a minimum beside that path, and every method's highest free energy is on that same path, which needn't be the lowest by the other methods. These calculations missed their check against measurements. ωB97M-V's barriers are 13 kJ/mol (17%) off on average for molecules in water, and order 49 of 53 clearly different pairs rightly, but its differences are about as far off as the measured ones are large. Against films' etch rates it's 27 kJ/mol (30%) off for Si, Ge and their compounds, and 44 (54%) too low for metals' oxides. It orders only 24 of 35 clear pairs of films rightly, and wrongly makes nitride faster than silica in dilute HF, and Ge slower than Si in H₂O₂.", "In our oxidations by peroxides, ωB97M-V is on average 14 kJ/mol (about 12% of the barrier) above CCSD(T) at 100 highest saddles whose O–O is over 1.7 Å, by up to 49, but on average level with it at 292 shorter ones. So a barrier with a long O–O is probably too high, and its choice between two mechanisms with unlike O–O lengths is unreliable.", "The products' complex is the lowest oxidised form that was found, which may lie further steps beyond the last saddle."], "members": [{"member": "no further water molecules", "note": "Oxidation in one step.", "ωB97M-V": 132.9, "PBE0-D3(BJ)": 111.7, "r²SCAN-D4": 69.2, "LC-ωPBE-D3(BJ)": 159.8, "ωB97M-V in C-PCM": 134.3}, {"member": "1 further water molecule", "note": "Oxidation in several steps.", "ωB97M-V": 105.4, "PBE0-D3(BJ)": 102.0, "LC-ωPBE-D3(BJ)": 116.5, "ωB97M-V in C-PCM": 106.5}, {"member": "2 further water molecules", "note": "Oxidation in several steps. Its record lists a doubt.", "ωB97M-V": 108.2, "LC-ωPBE-D3(BJ)": 114.6, "ωB97M-V in C-PCM": 107.6}, {"member": "3 further water molecules", "note": "Oxidation in several steps.", "ωB97M-V": 99.2, "PBE0-D3(BJ)": 82.2, "r²SCAN-D4": 53.8, "LC-ωPBE-D3(BJ)": 121.7, "CCSD(T)": 97.4, "ωB97M-V in C-PCM": 99.9}, {"member": "4 further water molecules", "note": "Oxidation in several steps.", "ωB97M-V": 84.4, "PBE0-D3(BJ)": 64.8, "r²SCAN-D4": 52.3, "LC-ωPBE-D3(BJ)": 99.9, "ωB97M-V in C-PCM": 83.3}, {"member": "6 further water molecules", "note": "Oxidation in several steps.", "ωB97M-V": 81.6, "PBE0-D3(BJ)": 67.5, "r²SCAN-D4": 54.3, "LC-ωPBE-D3(BJ)": 101.4, "ωB97M-V in C-PCM": 90.8}]}, {"quantity": "the path's highest free energy above the separate reactants at 25 °C, in kJ/mol", "methods_and_checks": ["Each cluster is a free molecule, whose name gives the bond that breaks after a dash, or as atoms 1 and 2 of its SMILES, and one step's rate isn't a film's etch rate. The functionals' values are def2-TZVPD single points by PySCF 2.15.1, in SMD water unless another continuum is named, on B3LYP-D4's structures, which a learned potential proposed, and with B3LYP-D4's vibrations. Any CCSD(T) is Psi4 1.11's DLPNO, with MP2's correction to the basis limit and ωB97M-V's solvation. The separate reactants are the cluster alone, and the etchant with its waters, each at 1 mol/L but for water, which is pure. Every method's barrier is along the path whose top is the lowest found by ωB97M-V, though it may start from a minimum beside that path, and every method's highest free energy is on that same path, which needn't be the lowest by the other methods. These calculations missed their check against measurements. ωB97M-V's barriers are 13 kJ/mol (17%) off on average for molecules in water, and order 49 of 53 clearly different pairs rightly, but its differences are about as far off as the measured ones are large. Against films' etch rates it's 27 kJ/mol (30%) off for Si, Ge and their compounds, and 44 (54%) too low for metals' oxides. It orders only 24 of 35 clear pairs of films rightly, and wrongly makes nitride faster than silica in dilute HF, and Ge slower than Si in H₂O₂.", "In our oxidations by peroxides, ωB97M-V is on average 14 kJ/mol (about 12% of the barrier) above CCSD(T) at 100 highest saddles whose O–O is over 1.7 Å, by up to 49, but on average level with it at 292 shorter ones. So a barrier with a long O–O is probably too high, and its choice between two mechanisms with unlike O–O lengths is unreliable.", "The products' complex is the lowest oxidised form that was found, which may lie further steps beyond the last saddle."], "members": [{"member": "no further water molecules", "ωB97M-V": 132.9, "PBE0-D3(BJ)": 111.7, "r²SCAN-D4": 69.2, "LC-ωPBE-D3(BJ)": 159.8, "ωB97M-V in C-PCM": 134.3}, {"member": "1 further water molecule", "ωB97M-V": 105.4, "PBE0-D3(BJ)": 102.0, "LC-ωPBE-D3(BJ)": 116.5, "ωB97M-V in C-PCM": 106.5}, {"member": "2 further water molecules", "ωB97M-V": 108.2, "LC-ωPBE-D3(BJ)": 114.6, "ωB97M-V in C-PCM": 107.6}, {"member": "3 further water molecules", "ωB97M-V": 99.2, "PBE0-D3(BJ)": 82.2, "r²SCAN-D4": 53.8, "LC-ωPBE-D3(BJ)": 121.7, "CCSD(T)": 97.4, "ωB97M-V in C-PCM": 99.9}, {"member": "4 further water molecules", "ωB97M-V": 84.4, "PBE0-D3(BJ)": 64.8, "r²SCAN-D4": 52.3, "LC-ωPBE-D3(BJ)": 99.9, "ωB97M-V in C-PCM": 83.3}, {"member": "6 further water molecules", "ωB97M-V": 81.6, "PBE0-D3(BJ)": 67.5, "r²SCAN-D4": 54.3, "LC-ωPBE-D3(BJ)": 101.4, "ωB97M-V in C-PCM": 90.8}]}]}